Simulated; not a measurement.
{"series": "Diffusion of B as an interstitial along interfaces of TiSi2 (C54)", "what_changes": "the liner or cap", "about": "These values are gathered from the members' own records, and the series may have further members that aren't given here. A pair of members is compared in the methods that have both. The methods disagree on it if two put it in opposite orders, each by more than any stated margin, and it's otherwise too close to tell if one is within that margin. Signs are counted likewise. A percentage is null where the mean size is within the margin. Agreement between methods doesn't show that they're right.", "quantities": [{"quantity": "migration barrier in the easiest direction, in eV", "methods_and_checks": ["r²SCAN forms and saddles in the DFT code, from a learned potential's search, with the other methods as single points on those structures, scaled to their own lattices. They're at 0 K, with one defect in a small periodic cell. Each migration barrier counts from the lowest state in its own cell, so an interface that binds the mover can have a higher one than the crystal and still carry more. A migration barrier leaves out the cost of forming the defect. Antisites weren't sought beside a guest, while one of the host's own defects stands for any small group that was found with that atom less or more. Guests weren't tried inside the liner or cap. This sort missed its lab check, of activation energies along wires' interfaces. Differences between liners or caps were off by 0.39 eV, or 128% of their measured size. Real liners and caps are often amorphous, and ours are crystals."], "members": [{"member": "coincidence interface of C54 TiSi2(001) with Si-terminated 3C-SiC(111)", "note": "The clean interface already has Ti on a site of the crystal's Si (0.8 Å from the plane) and Si on a site of the crystal's Ti (1.4 Å from the plane). Sites here are named by their atoms in the clean cell. So a guest or vacancy in such an atom's place is really on the other sublattice, and its binding includes that antisite's removal, while the other element in its place restores the crystal's order.", "r²SCAN": 1.78, "PBEsol": 1.78, "RPBE": 1.68}, {"member": "coincidence interface of C54 TiSi2(001) with Ta-terminated WC-type TaN(0001)", "note": "For B as an interstitial, at the interface: in r²SCAN, the cell without the defect is magnetic, which may be an artefact. For B as an interstitial, at the interface: the final single point at its highest point along [110] is magnetic, which lowers it by 0.06 eV in r²SCAN, and it wasn't relaxed in that state.", "r²SCAN": 1.79, "PBEsol": 1.76, "RPBE": 1.67}, {"member": "coincidence interface of C54 TiSi2(001) with Ti-terminated TiN(111)", "note": "For B as an interstitial, at the interface: in r²SCAN and RPBE, the cell without the defect is magnetic, which may be an artefact. For B as an interstitial, at the interface: the final single point at its lowest form is magnetic, which lowers it by 0.28 eV in r²SCAN and 0.06 eV in RPBE, and it wasn't relaxed in that state. For B as an interstitial, at the interface: the final single point at its highest point along [110] is magnetic, which lowers it by 0.19 eV in r²SCAN, and it wasn't relaxed in that state.", "r²SCAN": 1.96, "PBEsol": 1.77, "RPBE": 1.73}], "agreement": {"margin": 0.05, "all methods": {"on_each_member's_sign": {"agree": 3, "disagree": 0}, "on_each_pair's_order": {"agree": 0, "disagree": 0, "too_close_to_tell": 3}}, "PBEsol against r²SCAN": {"on_each_member's_sign": {"agree": 3, "disagree": 0}, "on_each_pair's_order": {"agree": 0, "disagree": 0, "too_close_to_tell": 3}, "mean_difference": -0.0733, "mean_absolute_difference_as_percent_of_the_mean_size": 4.0, "mean_absolute_difference_in_changes_between_members_as_percent_of_their_mean_size": 105.6}, "RPBE against r²SCAN": {"on_each_member's_sign": {"agree": 3, "disagree": 0}, "on_each_pair's_order": {"agree": 1, "disagree": 0, "too_close_to_tell": 2}, "mean_difference": -0.15, "mean_absolute_difference_as_percent_of_the_mean_size": 8.1, "mean_absolute_difference_in_changes_between_members_as_percent_of_their_mean_size": 72.2}}}, {"quantity": "segregation energy of the lowest state, in eV (negative where it's bound)", "methods_and_checks": ["r²SCAN forms and saddles in the DFT code, from a learned potential's search, with the other methods as single points on those structures, scaled to their own lattices. They're at 0 K, with one defect in a small periodic cell. Each migration barrier counts from the lowest state in its own cell, so an interface that binds the mover can have a higher one than the crystal and still carry more. A migration barrier leaves out the cost of forming the defect. Antisites weren't sought beside a guest, while one of the host's own defects stands for any small group that was found with that atom less or more. Guests weren't tried inside the liner or cap. This sort missed its lab check, of activation energies along wires' interfaces. Differences between liners or caps were off by 0.39 eV, or 128% of their measured size. Real liners and caps are often amorphous, and ours are crystals."], "members": [{"member": "coincidence interface of C54 TiSi2(001) with Si-terminated 3C-SiC(111)", "note": "The clean interface already has Ti on a site of the crystal's Si (0.8 Å from the plane) and Si on a site of the crystal's Ti (1.4 Å from the plane). Sites here are named by their atoms in the clean cell. So a guest or vacancy in such an atom's place is really on the other sublattice, and its binding includes that antisite's removal, while the other element in its place restores the crystal's order.", "r²SCAN": -0.42, "PBEsol": -0.39, "RPBE": -0.44}, {"member": "coincidence interface of C54 TiSi2(001) with Ta-terminated WC-type TaN(0001)", "note": "For B as an interstitial, at the interface: in r²SCAN, the cell without the defect is magnetic, which may be an artefact. For B as an interstitial, at the interface: the final single point at its highest point along [110] is magnetic, which lowers it by 0.06 eV in r²SCAN, and it wasn't relaxed in that state.", "r²SCAN": -1.02, "PBEsol": -1.05, "RPBE": -1.06}, {"member": "coincidence interface of C54 TiSi2(001) with Ti-terminated TiN(111)", "note": "For B as an interstitial, at the interface: in r²SCAN and RPBE, the cell without the defect is magnetic, which may be an artefact. For B as an interstitial, at the interface: the final single point at its lowest form is magnetic, which lowers it by 0.28 eV in r²SCAN and 0.06 eV in RPBE, and it wasn't relaxed in that state. For B as an interstitial, at the interface: the final single point at its highest point along [110] is magnetic, which lowers it by 0.19 eV in r²SCAN, and it wasn't relaxed in that state.", "r²SCAN": -1.21, "PBEsol": -1.18, "RPBE": -1.15}], "agreement": {"margin": 0.05, "all methods": {"on_each_member's_sign": {"agree": 3, "disagree": 0}, "on_each_pair's_order": {"agree": 3, "disagree": 0}}, "PBEsol against r²SCAN": {"on_each_member's_sign": {"agree": 3, "disagree": 0}, "on_each_pair's_order": {"agree": 3, "disagree": 0}, "mean_difference": 0.01, "mean_absolute_difference_as_percent_of_the_mean_size": 3.4, "mean_absolute_difference_in_changes_between_members_as_percent_of_their_mean_size": 7.6}, "RPBE against r²SCAN": {"on_each_member's_sign": {"agree": 3, "disagree": 0}, "on_each_pair's_order": {"agree": 3, "disagree": 0}, "mean_difference": 0.0, "mean_absolute_difference_as_percent_of_the_mean_size": 4.5, "mean_absolute_difference_in_changes_between_members_as_percent_of_their_mean_size": 12.7}}}, {"quantity": "migration barrier in the easiest direction less the perfect crystal's, in eV", "methods_and_checks": ["r²SCAN forms and saddles in the DFT code, from a learned potential's search, with the other methods as single points on those structures, scaled to their own lattices. They're at 0 K, with one defect in a small periodic cell. Each migration barrier counts from the lowest state in its own cell, so an interface that binds the mover can have a higher one than the crystal and still carry more. A migration barrier leaves out the cost of forming the defect. Antisites weren't sought beside a guest, while one of the host's own defects stands for any small group that was found with that atom less or more. Guests weren't tried inside the liner or cap. This sort missed its lab check, of activation energies along wires' interfaces. Differences between liners or caps were off by 0.39 eV, or 128% of their measured size. Real liners and caps are often amorphous, and ours are crystals."], "members": [{"member": "coincidence interface of C54 TiSi2(001) with Si-terminated 3C-SiC(111)", "note": "The clean interface already has Ti on a site of the crystal's Si (0.8 Å from the plane) and Si on a site of the crystal's Ti (1.4 Å from the plane). Sites here are named by their atoms in the clean cell. So a guest or vacancy in such an atom's place is really on the other sublattice, and its binding includes that antisite's removal, while the other element in its place restores the crystal's order.", "r²SCAN": 0.07, "PBEsol": 0.03, "RPBE": 0.08}, {"member": "coincidence interface of C54 TiSi2(001) with Ta-terminated WC-type TaN(0001)", "note": "For B as an interstitial, at the interface: in r²SCAN, the cell without the defect is magnetic, which may be an artefact. For B as an interstitial, at the interface: the final single point at its highest point along [110] is magnetic, which lowers it by 0.06 eV in r²SCAN, and it wasn't relaxed in that state.", "r²SCAN": 0.08, "PBEsol": 0.01, "RPBE": 0.07}, {"member": "coincidence interface of C54 TiSi2(001) with Ti-terminated TiN(111)", "note": "For B as an interstitial, at the interface: in r²SCAN and RPBE, the cell without the defect is magnetic, which may be an artefact. For B as an interstitial, at the interface: the final single point at its lowest form is magnetic, which lowers it by 0.28 eV in r²SCAN and 0.06 eV in RPBE, and it wasn't relaxed in that state. For B as an interstitial, at the interface: the final single point at its highest point along [110] is magnetic, which lowers it by 0.19 eV in r²SCAN, and it wasn't relaxed in that state.", "r²SCAN": 0.25, "PBEsol": 0.01, "RPBE": 0.13}], "agreement": {"margin": 0.05, "all methods": {"on_each_member's_sign": {"agree": 0, "disagree": 0, "too_close_to_tell": 3}, "on_each_pair's_order": {"agree": 0, "disagree": 0, "too_close_to_tell": 3}}, "PBEsol against r²SCAN": {"on_each_member's_sign": {"agree": 0, "disagree": 0, "too_close_to_tell": 3}, "on_each_pair's_order": {"agree": 0, "disagree": 0, "too_close_to_tell": 3}, "mean_difference": -0.117, "mean_absolute_difference_as_percent_of_the_mean_size": 87.5, "mean_absolute_difference_in_changes_between_members_as_percent_of_their_mean_size": 111.1}, "RPBE against r²SCAN": {"on_each_member's_sign": {"agree": 3, "disagree": 0}, "on_each_pair's_order": {"agree": 1, "disagree": 0, "too_close_to_tell": 2}, "mean_difference": -0.04, "mean_absolute_difference_as_percent_of_the_mean_size": 35.0, "mean_absolute_difference_in_changes_between_members_as_percent_of_their_mean_size": 72.2}}}, {"quantity": "activation energy of that mover's dilute flux in the easiest direction less the perfect crystal's, in eV (with the segregation energy counted)", "methods_and_checks": ["r²SCAN forms and saddles in the DFT code, from a learned potential's search, with the other methods as single points on those structures, scaled to their own lattices. They're at 0 K, with one defect in a small periodic cell. Each migration barrier counts from the lowest state in its own cell, so an interface that binds the mover can have a higher one than the crystal and still carry more. A migration barrier leaves out the cost of forming the defect. Antisites weren't sought beside a guest, while one of the host's own defects stands for any small group that was found with that atom less or more. Guests weren't tried inside the liner or cap. This sort missed its lab check, of activation energies along wires' interfaces. Differences between liners or caps were off by 0.39 eV, or 128% of their measured size. Real liners and caps are often amorphous, and ours are crystals."], "members": [{"member": "coincidence interface of C54 TiSi2(001) with Si-terminated 3C-SiC(111)", "note": "The clean interface already has Ti on a site of the crystal's Si (0.8 Å from the plane) and Si on a site of the crystal's Ti (1.4 Å from the plane). Sites here are named by their atoms in the clean cell. So a guest or vacancy in such an atom's place is really on the other sublattice, and its binding includes that antisite's removal, while the other element in its place restores the crystal's order.", "r²SCAN": -0.35, "PBEsol": -0.36, "RPBE": -0.36}, {"member": "coincidence interface of C54 TiSi2(001) with Ta-terminated WC-type TaN(0001)", "note": "For B as an interstitial, at the interface: in r²SCAN, the cell without the defect is magnetic, which may be an artefact. For B as an interstitial, at the interface: the final single point at its highest point along [110] is magnetic, which lowers it by 0.06 eV in r²SCAN, and it wasn't relaxed in that state.", "r²SCAN": -0.94, "PBEsol": -1.04, "RPBE": -0.99}, {"member": "coincidence interface of C54 TiSi2(001) with Ti-terminated TiN(111)", "note": "For B as an interstitial, at the interface: in r²SCAN and RPBE, the cell without the defect is magnetic, which may be an artefact. For B as an interstitial, at the interface: the final single point at its lowest form is magnetic, which lowers it by 0.28 eV in r²SCAN and 0.06 eV in RPBE, and it wasn't relaxed in that state. For B as an interstitial, at the interface: the final single point at its highest point along [110] is magnetic, which lowers it by 0.19 eV in r²SCAN, and it wasn't relaxed in that state.", "r²SCAN": -0.95, "PBEsol": -1.17, "RPBE": -1.02}], "agreement": {"margin": 0.05, "all methods": {"on_each_member's_sign": {"agree": 3, "disagree": 0}, "on_each_pair's_order": {"agree": 2, "disagree": 0, "too_close_to_tell": 1}}, "PBEsol against r²SCAN": {"on_each_member's_sign": {"agree": 3, "disagree": 0}, "on_each_pair's_order": {"agree": 2, "disagree": 0, "too_close_to_tell": 1}, "mean_difference": -0.11, "mean_absolute_difference_as_percent_of_the_mean_size": 14.7, "mean_absolute_difference_in_changes_between_members_as_percent_of_their_mean_size": 35.0}, "RPBE against r²SCAN": {"on_each_member's_sign": {"agree": 3, "disagree": 0}, "on_each_pair's_order": {"agree": 2, "disagree": 0, "too_close_to_tell": 1}, "mean_difference": -0.0433, "mean_absolute_difference_as_percent_of_the_mean_size": 5.8, "mean_absolute_difference_in_changes_between_members_as_percent_of_their_mean_size": 10.0}}}]}